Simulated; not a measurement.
{"property": "how strain changes a point defect's energies", "host": "silicon", "formula": "Si", "defect": "a vacancy of Si paired with an interstitial Li", "symbol": "v_Si–Li_i", "method": "Plane-wave PAW DFT, in a supercell of 256 sites with one k-point away from Γ, Gaussian smearing of 0.01 eV and no symmetry, at 0 K and without vibrations, dispersion or spin–orbit coupling. Each charge starts from its own lowest site, structure and spin, which a search of many sites, rebonded shapes and random moves had found in r²SCAN and HSE06, without strain and with an older build. Other low shapes or spins were tried again here, and any that came lower was taken. HSE06 relaxed the atoms to 0.005 eV/Å without strain, and to 0.01 at each strain of the series. DD-r²SCAN and r²SCAN each moved the atoms again, without strain. Each method has its own lattice and elastic constants, and its cutoff's middle is 390 eV in HSE06, 450 eV in DD-r²SCAN and 450 eV in r²SCAN. DD-r²SCAN is a dielectric-dependent global hybrid on r²SCAN, whose 8.5% of exact exchange is the inverse of r²SCAN's optical permittivity. G₀W₀ gives only the slope of the host's gap, on r²SCAN's orbitals and lattice and among 6×6×6 k-points, and warned that its gap or screening isn't converged. Each relaxed cell was searched for lower electronic states, with an open shell's net spin held. A strained one starts from the unstrained structure and magnetic order, so another form may come lower under strain. Dipoles come from the stress less the perfect supercell's, averaged over the defect's own symmetry. Charged formation energies have Kumagai and Oba's correction, with r²SCAN's static permittivity and its slope in the strain. Their dipoles take the band edge's own slope, in place of the program's estimated offset.", "known_error": "Against measurements, and as a share of their mean size, HSE06 missed the volumes of 12 dopants in Si, Ge, GaAs and diamond by 20% on average, the pressure shifts of 16 levels in Si, Ge, GaAs and InP by 19%, and the traceless dipoles of 6 defects in Si and diamond by 26%, with every clear sign right. Most of those levels' shifts are largely the band's own. No other host was checked, and so no oxide or nitride.", "definitions": "Strain and stress are positive in tension. The conventional cell's a lies along x and its b in the plane of x and y, and tensors are listed as xx, yy, zz, yz, xz and xy. The elastic dipole is minus the formation energy's slope in the strain, with the atoms' chemical potentials fixed. The relaxation volume is that energy's slope in the pressure, where 1 Å³ is 6.24 meV/GPa. It's the crystal's change of volume at a fixed number of sites. An atom's listed neighbours are only its nearest, and may leave out bonds that are over about a tenth longer. So these volumes and the series leave out the new site that a vacancy's atom may take elsewhere, which its formation volume and enthalpy would include. A charged defect's values depend on where its electrons go, and have the Fermi level tied to the valence band's top unless they name the conduction band. Where a strain splits either edge, dipoles and slopes take its mean, while the series takes the highest valence state and the lowest conduction one. Under biaxial strain the crystal is a film on the named plane with a free face, and under uniaxial stress a bar along the named direction with free sides, both by linear elasticity. Slopes are for the printed orientation under each equivalent plane or direction. The series takes at each sign the one that lowers the energy most, as if the defect could turn.", "notes": ["At the charge +1: Another spin lay close in the search, so the spin is uncertain.", "By the search it can also take the charge -2, -1 and 0, at which it wasn't strained.", "At a volume change of -1.5% in HSE06, the charge +1 may have changed its form, as an atom moved 0.34 Å.", "At a biaxial strain of -2% in HSE06, the charge +1 may have changed its form, as an atom moved 1.13 Å and its spin moved.", "At a biaxial strain of -1% in HSE06, the charge +1 may have changed its form, as an atom moved 1.08 Å and its spin moved.", "At a uniaxial strain of -1% in HSE06, the charge +1 may have changed its form, as an atom moved 1.02 Å, its spin moved and its energy is 19 meV higher than the stresses account for."], "host_crystal": {"space_group": "Fd-3m", "a_b_c_Å": {"HSE06": [5.439, 5.439, 5.439], "DD-r²SCAN": [5.438, 5.438, 5.438], "r²SCAN": [5.444, 5.444, 5.444]}, "volume_per_atom_Å3": {"HSE06": 20.11, "DD-r²SCAN": 20.1, "r²SCAN": 20.17}, "bulk_modulus_GPa": {"HSE06": 98, "DD-r²SCAN": 99, "r²SCAN": 97}, "elastic_constants_in_HSE06_GPa": {"C11": 169, "C12": 63, "C44": 81}, "band_gap_eV": {"HSE06": 1.14, "DD-r²SCAN": 1.13, "r²SCAN": 0.77}, "gap_under_pressure_meV_per_GPa": {"HSE06": -17.8, "DD-r²SCAN": -17.0, "r²SCAN": -17.7, "G₀W₀": -15.4}, "dipole_to_add_per_unit_charge_for_the_conduction_band_in_HSE06_eV": [-1.7, -1.7, -1.7, 0.0, 0.0, 0.0]}, "states": [{"charge": 1, "net_spin_μB": 2, "structure_in_HSE06": {"point_group_within_0.04_Å": "3m", "in_words": "One Li has 3 Si at 2.48 Å and 1 Si at 2.97 Å, and lies 0.72 Å from a site of Si, which in the perfect crystal has 4 neighbours at a mean 2.35 Å. The largest moments, in μB, are 0.38 on Si, 0.38 on Si, 0.38 on Si and -0.17 on Si.", "nearest_atoms_Å": ["Li 0.00 0.00 0.00", "Si -1.05 1.05 -1.99", "Si 1.99 1.05 1.05", "Si -1.05 -1.99 1.05", "Si 1.72 -1.71 -1.72"]}, "Bader_charges_and_volumes_in_HSE06": "Li +0.83 e and 4.0 Å³", "elastic_dipole_eV": {"HSE06": [3.2, 3.2, 3.2, -3.7, 3.7, 3.7], "DD-r²SCAN": [3.9, 3.9, 3.9, -3.3, 3.3, 3.3], "r²SCAN": [3.5, 3.5, 3.5, -3.4, 3.4, 3.4]}, "relaxation_volume_Å3": {"HSE06": 5.3, "DD-r²SCAN": 6.3, "r²SCAN": 5.8}, "relaxation_volume_with_the_Fermi_level_at_the_conduction_band_Å3": {"HSE06": 2.4, "DD-r²SCAN": 3.6, "r²SCAN": 3.0}, "slopes_of_the_formation_energy": {"meV_per_%_of_biaxial_strain": {"(0 0 1), (0 1 0), (1 0 0)": {"HSE06": -41, "DD-r²SCAN": -50, "r²SCAN": -45}}, "meV_per_%_of_strain_under_uniaxial_stress": {"[1 1 0], [1 0 1], [0 1 -1]": {"HSE06": -58, "DD-r²SCAN": -59, "r²SCAN": -57}, "[1 -1 0], [1 0 -1], [0 1 1]": {"HSE06": 20, "DD-r²SCAN": 12, "r²SCAN": 15}}}}], "agreement_of_the_methods": "Each of the defect's volumes and slopes has 3 methods. Of the 5 that aren't close to zero, they agree on every sign, and their range is a median 18% of the largest size.", "series_in_HSE06": {"hydrostatic_pressure": {"volume_change_%": [-1.5, 0.0, 1.5], "pressure_GPa": [1.52, 0.0, -1.42], "band_gap_eV": [1.109, 1.136, 1.162], "charge_+1": {"change_in_formation_energy_meV": [34, 0, -59], "the_same_at_the_conduction_band_meV": [6, 0, -33], "mean_distance_from_Li_to_its_3_nearest_Si_Å": [2.454, 2.481, 2.516]}}, "biaxial_strain_on_(0 0 1)_unless_another_is_named": {"strain_%": [-2.0, -1.0, 0.0, 1.0, 2.0], "stress_GPa": [-3.92, -1.9, 0.0, 1.8, 3.49], "volume_change_per_unit_strain": 1.26, "band_gap_eV": [0.89, 1.015, 1.136, 0.965, 0.799], "rise_of_the_valence_top_beyond_its_mean_slope_meV": [97, 46, 0, 86, 169], "what_spin–orbit_coupling_would_add_to_that_rise_meV": [0, 0, 0, -14, -16], "charge_+1": {"change_in_formation_energy_meV": [-113, 6, 0, 20, -1], "the_same_at_the_conduction_band_meV": [-359, -115, 0, -151, -338], "mean_distance_from_Li_to_its_3_nearest_Si_Å": [2.55, 2.551, 2.481, 2.51, 2.539]}}, "uniaxial_stress_along_[1 1 0]_unless_another_is_named": {"strain_%": [-1.0, 0.0, 1.0], "stress_GPa": [-1.76, 0.0, 1.7], "volume_change_per_unit_strain": 0.59, "band_gap_eV": [1.027, 1.136, 1.048], "rise_of_the_valence_top_beyond_its_mean_slope_meV": [74, 0, 40], "what_spin–orbit_coupling_would_add_to_that_rise_meV": [-13, 0, -5], "charge_+1": {"direction": ["[1 -1 0]", null, "[1 1 0]"], "change_in_formation_energy_meV": [1, 0, -24], "the_same_at_the_conduction_band_meV": [-108, 0, -112], "mean_distance_from_Li_to_its_3_nearest_Si_Å": [2.554, 2.481, 2.493]}}}, "run_times": ["r²SCAN relaxation and search for lower states of the perfect supercell, in the DFT code (256 atoms): 158 s on 16 vCPUs (AMD EPYC).", "r²SCAN relaxation, in the DFT code, 3 runs (256 atoms): 447 to 792 s each on 8 vCPUs (Intel Xeon).", "HSE06 relaxation and search for lower states of the perfect supercell, in the DFT code (256 atoms): 30 s on one H200.", "HSE06 relaxation, in the DFT code, 2 runs (256 atoms): 568 to 1,360 s each on 16 vCPUs (AMD EPYC, Intel Xeon).", "HSE06 relaxation and search for lower states, in the DFT code (256 atoms): 4,780 s on 16 vCPUs (Intel Xeon).", "HSE06 relaxations and searches for lower states under strain of the perfect supercell, in the DFT code, 2 runs (256 atoms): 59 to 105 s each on one H100.", "HSE06 relaxations and searches for lower states under strain of the perfect supercell, in the DFT code, 2 runs (256 atoms): 61 to 65 s each on one H200.", "HSE06 relaxations and searches for lower states under strain, in the DFT code (256 atoms): 346 s on one H100.", "DD-r²SCAN relaxation and search for lower states of the perfect supercell, in the DFT code (256 atoms): 47 s on one H200.", "DD-r²SCAN relaxation and search for lower states, in the DFT code (256 atoms): 109 s on one H100.", "r²SCAN relaxation and search for lower states, in the DFT code (256 atoms): 662 s on 16 vCPUs (AMD EPYC 9755)."]}